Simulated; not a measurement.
{"formula": "RbS2", "space_group": "I-42d", "property": "band gap", "method": {"name": "HSE06, without phonons or spin–orbit coupling, but for the values that name the coupling", "program": "dft", "known_error": "In our tests on 150 semiconductors to which it gave 1 to 4 eV, HSE06 missed the measured gap by 0.3 eV on average, and was up to about 1 eV too narrow in ionic ones."}, "values": {"band_gap_eV": 3.01, "gap_type": "direct", "valence_top_at": "Γ", "conduction_bottom_at": "Γ", "least_direct_gap_eV": 3.01, "band_gap_with_spin_orbit_eV": 3.0}, "structure": {"cell": {"a": 10.79, "c": 12.822}, "sites": [["Rb", "8c", 0, 0, 0.167], ["Rb", "8d", 0.2988, 0.25, 0.125], ["S", "16e", 0.0631, 0.2425, 0.3009], ["S", "16e", 0.111, 0.6552, 0.639]], "relaxed_in": "r²SCAN+rVV10", "starting_structure": "a guess, made by putting other elements into another crystal's structure, and relaxing or resizing it with learned potentials"}, "ground_state": {"method": "r²SCAN+rVV10", "program": "dft", "energy_above_hull_meV_per_atom": 24, "band_gap_eV": 2.19, "magnetic_order": "none"}, "notes_on_the_results": {"notes": ["The gap with spin–orbit coupling is HSE06's, less the 0.01 eV that the coupling takes from the gap in r²SCAN on this structure."]}, "run_times": {"this_property": ["HSE06 single point with band energies (24 atoms, 16 k-points, bands at 2 k-points): 44 s on 32 vCPUs (Intel Xeon).", "r²SCAN single point (24 atoms, 16 k-points): 20 s on 4 vCPUs (Intel Xeon).", "r²SCAN single point (24 atoms, 75 k-points): 13 s on 16 vCPUs (AMD EPYC).", "r²SCAN single point with band energies (24 atoms, 16 k-points, bands at 25 k-points): 16 s on 16 vCPUs (Intel Xeon).", "r²SCAN single point with band energies (24 atoms, 16 k-points, bands at 3 k-points): 22 s on 4 vCPUs (Intel Xeon).", "r²SCAN+SOC single point with band energies (24 atoms, 16 k-points, with a search for the band edges over many further k-points): 76 s on 16 vCPUs (Intel Xeon).", "Together these used 54 vCPU-minutes.", "Of these, the runs added for a study of the band edges with spin–orbit coupling (methods run: r²SCAN, r²SCAN+SOC) used 31 vCPU-minutes.", "A calculation may also rest on runs that weren't added for it."]}}